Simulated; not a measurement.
{"series": "Ordered monolayers: R = butyl; bare monoclinic ZrO₂(-111); 2.25 molecules per nm²", "what_changes": "the head", "about": "These values are gathered from the members' own records, and the series may have further members that aren't given here. A pair of members is compared in the methods that have both. The methods disagree on it if two put it in opposite orders, each by more than any stated margin, and it's otherwise too close to tell if one is within that margin. Signs are counted likewise. A percentage is null where the mean size is within the margin. Agreement between methods doesn't show that they're right.", "quantities": [{"quantity": "the energy of the equation, per molecule, in eV", "methods_and_checks": ["Plane-wave PAW DFT in VASP 6.6.1, at 0 K with no vibrations. rev-vdW-DF2 relaxed the structures, and r²SCAN+rVV10, optB88-vdW and BEEF-vdW are single points on those. These calculations missed our marks against measured monolayers, as their changes of work function are off by 69 to 87%, mostly too negative, and their energies are unchecked. A second, harder search of 55 random layers found a packing over 0.1 eV lower for 3 of them, by up to 0.3 eV (16%). It moved their changes of work function, which depend strongly on the packing, by about 0.14 eV (12%) on average, and by up to 1.6 eV."], "members": [{"member": "R–COOH → RCOO* + H*", "rev-vdW-DF2": -2.69, "r²SCAN+rVV10": -2.97, "optB88-vdW": -2.94, "BEEF-vdW": -2.23}, {"member": "R–NH₂ → RNH₂*", "rev-vdW-DF2": -1.6, "r²SCAN+rVV10": -1.72, "optB88-vdW": -1.79, "BEEF-vdW": -1.18}, {"member": "R–OH → RO* + H*", "rev-vdW-DF2": -1.73, "r²SCAN+rVV10": -1.91, "optB88-vdW": -1.91, "BEEF-vdW": -1.26}, {"member": "R–PO(OH)₂ → RPO₃H* + H*", "note": "Protons moved as it relaxed. In each cell the molecules have given 2 to the face, where by the equation they give 1. The values are of the relaxed structure.", "rev-vdW-DF2": -3.75, "r²SCAN+rVV10": -4.18, "optB88-vdW": -4.01, "BEEF-vdW": -3.07}, {"member": "R–SH → RS* + H*", "rev-vdW-DF2": -1.72, "r²SCAN+rVV10": -1.96, "optB88-vdW": -1.87, "BEEF-vdW": -1.13}, {"member": "R–SO₃H → RSO₃* + H*", "rev-vdW-DF2": -3.23, "r²SCAN+rVV10": -3.55, "optB88-vdW": -3.5, "BEEF-vdW": -2.74}], "agreement": {"margin": 0.1, "all methods": {"on_each_member's_sign": {"agree": 6, "disagree": 0}, "on_each_pair's_order": {"agree": 12, "disagree": 0, "too_close_to_tell": 3}}, "r²SCAN+rVV10 against rev-vdW-DF2": {"on_each_member's_sign": {"agree": 6, "disagree": 0}, "on_each_pair's_order": {"agree": 14, "disagree": 0, "too_close_to_tell": 1}, "mean_difference": -0.262, "mean_absolute_difference_as_percent_of_the_mean_size": 10.7, "mean_absolute_difference_in_changes_between_members_as_percent_of_their_mean_size": 12.4}, "optB88-vdW against rev-vdW-DF2": {"on_each_member's_sign": {"agree": 6, "disagree": 0}, "on_each_pair's_order": {"agree": 13, "disagree": 0, "too_close_to_tell": 2}, "mean_difference": -0.217, "mean_absolute_difference_as_percent_of_the_mean_size": 8.8, "mean_absolute_difference_in_changes_between_members_as_percent_of_their_mean_size": 5.5}, "BEEF-vdW against rev-vdW-DF2": {"on_each_member's_sign": {"agree": 6, "disagree": 0}, "on_each_pair's_order": {"agree": 12, "disagree": 0, "too_close_to_tell": 3}, "mean_difference": 0.518, "mean_absolute_difference_as_percent_of_the_mean_size": 21.1, "mean_absolute_difference_in_changes_between_members_as_percent_of_their_mean_size": 10.5}}}, {"quantity": "the change of work function, in eV", "methods_and_checks": ["Plane-wave PAW DFT in VASP 6.6.1, at 0 K with no vibrations. rev-vdW-DF2 relaxed the structures, and r²SCAN+rVV10, optB88-vdW and BEEF-vdW are single points on those. These calculations missed our marks against measured monolayers, as their changes of work function are off by 69 to 87%, mostly too negative, and their energies are unchecked. A second, harder search of 55 random layers found a packing over 0.1 eV lower for 3 of them, by up to 0.3 eV (16%). It moved their changes of work function, which depend strongly on the packing, by about 0.14 eV (12%) on average, and by up to 1.6 eV."], "members": [{"member": "R–COOH → RCOO* + H*", "rev-vdW-DF2": -1.39, "r²SCAN+rVV10": -1.39, "optB88-vdW": -1.38, "BEEF-vdW": -1.3}, {"member": "R–NH₂ → RNH₂*", "rev-vdW-DF2": -1.35, "r²SCAN+rVV10": -1.35, "optB88-vdW": -1.35, "BEEF-vdW": -1.32}, {"member": "R–OH → RO* + H*", "rev-vdW-DF2": -0.81, "r²SCAN+rVV10": -0.78, "optB88-vdW": -0.8, "BEEF-vdW": -0.72}, {"member": "R–PO(OH)₂ → RPO₃H* + H*", "note": "Protons moved as it relaxed. In each cell the molecules have given 2 to the face, where by the equation they give 1. The values are of the relaxed structure.", "rev-vdW-DF2": -1.04, "r²SCAN+rVV10": -0.98, "optB88-vdW": -1.03, "BEEF-vdW": -0.93}, {"member": "R–SH → RS* + H*", "rev-vdW-DF2": -0.63, "r²SCAN+rVV10": -0.6, "optB88-vdW": -0.62, "BEEF-vdW": -0.55}, {"member": "R–SO₃H → RSO₃* + H*", "rev-vdW-DF2": -1.11, "r²SCAN+rVV10": -1.08, "optB88-vdW": -1.11, "BEEF-vdW": -1.01}], "agreement": {"margin": 0.3, "all methods": {"on_each_member's_sign": {"agree": 6, "disagree": 0}, "on_each_pair's_order": {"agree": 8, "disagree": 0, "too_close_to_tell": 7}}, "r²SCAN+rVV10 against rev-vdW-DF2": {"on_each_member's_sign": {"agree": 6, "disagree": 0}, "on_each_pair's_order": {"agree": 8, "disagree": 0, "too_close_to_tell": 7}, "mean_difference": 0.025, "mean_absolute_difference_as_percent_of_the_mean_size": 2.4, "mean_absolute_difference_in_changes_between_members_as_percent_of_their_mean_size": 7.1}, "optB88-vdW against rev-vdW-DF2": {"on_each_member's_sign": {"agree": 6, "disagree": 0}, "on_each_pair's_order": {"agree": 8, "disagree": 0, "too_close_to_tell": 7}, "mean_difference": 0.00667, "mean_absolute_difference_as_percent_of_the_mean_size": 0.6, "mean_absolute_difference_in_changes_between_members_as_percent_of_their_mean_size": 1.5}, "BEEF-vdW against rev-vdW-DF2": {"on_each_member's_sign": {"agree": 6, "disagree": 0}, "on_each_pair's_order": {"agree": 8, "disagree": 0, "too_close_to_tell": 7}, "mean_difference": 0.0833, "mean_absolute_difference_as_percent_of_the_mean_size": 7.9, "mean_absolute_difference_in_changes_between_members_as_percent_of_their_mean_size": 8.4}}}]}